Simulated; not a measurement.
{"reaction": "NbI5 + SiH2Cl2 → Nb(SiHCl2)I4 + HI", "what": "Silylation in the gas: the SiHCl2 of SiH2Cl2 takes the place of I on Nb, and that leaves with its H.", "about": "One reaction of two uncharged molecules in the gas. The first is a precursor for atomic layer or chemical vapour deposition, a fragment of one or the product of its earlier exchanges, and the other a co-reactant, etchant, by-product or radical that it may meet. Such reactions run where doses overlap, and are only analogues of those on a surface. The reaction was listed by rule, so the same pair may react faster in another way, and its molecules may never have been made. Each is taken as a monomer, though some, such as BH3 and many of Al's, dimerise. Formulas show which atoms are joined, and no multiple bonds.", "method": {"program": "PySCF 2.15.1, in Gaussian basis sets with density fitting. Elements beyond Kr have scalar-relativistic core potentials, and lighter ones no relativity.", "search": "The learned potential OrbMol-v2 searched each molecule's shapes, conformers and spins. It sought the path from random guesses with the bonds half made, and by drawing the free molecules together, and followed each saddle down on both sides. Isomers of one complex are taken to interconvert freely.", "structures": "The lowest few forms of each molecule and the lowest path's saddles were relaxed in ωB97X-D3(BJ), in def2-TZVP with def2-SVP on C and H. So were that path's intermediates, and the reactants' complex and the deepest one where the potential binds them by over 34 kJ/mol, in one whole spin. That functional also gave the harmonic vibrations (by finite differences), the dipoles, the Mayer bond orders and the Hirshfeld charges, whose free atoms are spherical, spin-restricted Hartree–Fock ones.", "energies": "Single points on those structures in def2-TZVPD, with no counterpoise correction. ωB97M-V is the main method, and each molecule has the spin that is lowest in it. Open shells are unrestricted, and so is a singlet saddle, pair's complex or molecule with a partly filled d shell, where ωB97X-D3(BJ) finds that lower. Those states were tested for stability only in that functional, from which the others start. The d⁰ molecules of Cr, Ru and Os were tested too, unless a doubt says otherwise, but are taken as open shells only where all four functionals prefer that by 8 kJ/mol or more, since exact exchange favours it. Other singlet molecules are restricted and untested. r²SCAN has no exact exchange, and usually puts barriers too low. Spin–orbit coupling is left out, but for the levels of free O, OH and halogen atoms, which are from separate first-order PBE0 runs in our DFT code.", "CCSD(T)": "On restricted Hartree–Fock orbitals with a frozen core, in def2-TZVPP, plus MP2's change on going to def2-QZVPP. It isn't extrapolated to a complete basis. Transition metals' outer s and p shells, and the d shells of Ga to Br and In to I, are correlated in these valence bases with no counterpoise correction, which overbinds their saddles and complexes (by up to 26 kJ/mol, or 39%, in a few tests in MP2).", "thermal_terms": "Ideal gases at 1 bar, of rigid rotors with unscaled harmonic vibrations, each in one conformer. The entropy of modes under about 100 cm⁻¹ is damped by Grimme's formula. All the methods share these terms.", "rates": "Transition-state theory from the free reactants over each saddle, with Eckart's tunnelling. That is in series with their meeting, as hard spheres 5 Å across, and with the products' parting, by detailed balance with such a meeting (or for a single product, with its falling apart at kT/h). They're forward rates, in the limit of high pressure, with any complex in a steady state. An error of 10 kJ/mol changes one eightfold at 300 °C. The shared entropies' error can be tenfold too, and isn't in the spread."}, "known_errors": ["Against measurements on small molecules, ωB97M-V missed three of our five marks. Its reaction enthalpies are off by 7 kJ/mol on average (8%) in 27 cases with no transition metal, which passed, and by 20 (24%) in 14 with one, which missed. Its 16 rates of abstraction are off threefold on average, which passed. Its 12 other rates are off twentyfold, and their changes between like cases by 106%, which missed. The worst are its only two of transition metals: Ti(NMe2)4 with NH3 is ten million times too slow, for no known reason, and Fe(CO)4 with H2, which changes spin, 20,000 times too fast. Its 20 activation energies are off by 7 kJ/mol (42%), which missed. In that order CCSD(T), which lacks that Ti case, is off by 6%, 16%, elevenfold, eightfold and 21%. Four more cases have no calculated rate. Nearly all the rates are of silanes and germanes, and none is of Mo, W, Ru, Rh or Ir, nor of an exchange between centres, a silylation, an addition to an oxo or a transfer of O.", "In 47 random cases with a rate, most of them small, a separate search from other random starts gave one over ten times higher in 1 (2%), by 300,000 times, and over ten times lower in 2.", "DFT refines only the potential's lowest saddle for a stage, unless that fails. "], "molecules": {"NbI5": {"spin": "singlet", "reacting_bonds": ["Nb–I 2.60 Å, order 1.27"], "charges_e": ["Nb +0.46"], "dipole_D": 0.14, "symmetry_number": 6}, "SiH2Cl2": {"spin": "singlet", "reacting_bonds": ["H–Si 1.47 Å, order 0.94"], "dipole_D": 1.23, "symmetry_number": 2}, "Nb(SiHCl2)I4": {"spin": "singlet", "reacting_bonds": ["Nb–Si 2.55 Å, order 0.91"], "charges_e": ["Nb +0.39"], "dipole_D": 0.92, "symmetry_number": 1}, "HI": {"spin": "singlet", "reacting_bonds": ["H–I 1.61 Å, order 0.99"], "dipole_D": 0.51, "symmetry_number": 1}}, "reaction_enthalpy_at_298_K_kJ_mol": {"ωB97M-V": 63.2, "PW6B95-D3(BJ)": 69.9, "PBE0-D3(BJ)": 69.9, "r²SCAN-D4": 85.4, "CCSD(T)": 78.6, "range": "22.2 kJ/mol, 30% of their mean size", "signs": "agree"}, "of_which_zero_point_kJ_mol": -6.4, "reaction_entropy_at_298_K_J_mol_K": -16.3, "ωB97M-V_reaction_free_energy_at_1_bar_kJ_mol": {"100 °C": 69.6, "200 °C": 71.6, "300 °C": 73.5, "400 °C": 75.3}, "paths": [{"whole_spin": "singlet", "tries": 192, "path": "The lowest found. A lower one may exist.", "stages": [{"saddle_between": "the reactants' complex and the products' complex, by descents in DFT", "imaginary_mode_cm-1": "69i", "enthalpy_over_the_free_reactants_at_298_K_kJ_mol": {"ωB97M-V": 88.5, "PW6B95-D3(BJ)": 72.1, "PBE0-D3(BJ)": 71.2, "r²SCAN-D4": 91.5, "range": "20.3 kJ/mol, 25% of their mean size", "signs": "agree"}, "of_which_zero_point_kJ_mol": -2.8, "entropy_at_298_K_J_mol_K": -185.2, "parting": ["Nb–I 3.38 Å, order 0.41", "H–Si 1.89 Å, order 0.13"], "forming": ["Nb–Si 2.65 Å, order 0.78", "H–I 1.72 Å, order 0.64"], "other_bonds_between_the_two": ["Nb–Cl 3.08 Å, order 0.23"], "charge_on_the_first_reactants_atoms_e": 0.07, "structure_Å": "Nb 0.00 0.00 0.00; I -1.67 0.92 -2.79; I -2.25 0.94 0.88; I 1.31 2.23 -0.36; I 0.89 -0.60 2.36; I -0.80 -2.41 -0.70; Cl 2.74 -1.24 -0.67; Si 1.44 -0.62 -2.14; H -0.23 0.28 -2.13; H 1.09 -1.75 -3.02; Cl 2.39 0.70 -3.37"}]}], "rates": {"°C": [100, 200, 300, 400], "log10_rate_constant_cm3_per_molecule_and_s": {"ωB97M-V": [-28.6, -25.9, -24.1, -22.8], "PW6B95-D3(BJ)": [-26.3, -24.1, -22.6, -21.5], "PBE0-D3(BJ)": [-26.2, -24.0, -22.5, -21.4], "r²SCAN-D4": [-29.0, -26.2, -24.3, -23.0], "range": [2.8, 2.2, 1.8, 1.6]}, "ωB97M-V_log10_chance_per_collision": [-19.0, -16.3, -14.5, -13.3], "ωB97M-V_limited_at_300_°C_by": "a saddle", "ωB97M-V_tunnelling_factor_at_the_highest_saddle": [1.0, 1.0, 1.0, 1.0]}, "notes_on_the_results": {"doubts": ["In the product an atom bridges the metal and a Si (Si–Cl 2.09 Å, order 1.00), which its formula doesn't show."]}, "run_times": ["search over shapes, conformers and spins, with the learned potential OrbMol-v2, 4 runs (2 to 9 atoms): 7 to 45 s each on 4 vCPUs (AMD EPYC, Intel Xeon).", "ωB97X-D3(BJ) relaxations and vibrations, and single points in four functionals, in PySCF (6 atoms): 2,190 s on 8 vCPUs (AMD EPYC).", "ωB97X-D3(BJ) relaxations and vibrations, and single points in four functionals, in PySCF, 2 runs (2 to 5 atoms): 11 to 66 s each on 4 vCPUs (AMD EPYC).", "ωB97X-D3(BJ) relaxations and vibrations, and single points in four functionals, in PySCF (9 atoms): 2,805 s on 16 vCPUs (AMD EPYC).", "search for a reaction's path, with the learned potential OrbMol-v2, 2 runs (11 atoms): 211 to 442 s each on 16 vCPUs (AMD EPYC).", "ωB97X-D3(BJ) saddle search and vibrations, and single points in four functionals, in PySCF (11 atoms): 8,189 s on 16 vCPUs (Intel Xeon).", "CCSD(T) in a triple-zeta basis, and MP2 in that and a quadruple-zeta one, in PySCF, 2 runs (6 to 9 atoms): 2,899 to 8,529 s each on 32 vCPUs (AMD EPYC).", "CCSD(T) in a triple-zeta basis, and MP2 in that and a quadruple-zeta one, in PySCF, 2 runs (2 to 5 atoms): 5 to 63 s each on 4 vCPUs (AMD EPYC)."]}